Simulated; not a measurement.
{"subject": "Diffusion of Cu along the coincidence interface of Ru(0001) with Ti(0001)", "series": ["Solutes and the host's own atoms diffusing along the coincidence interface of Ru(0001) with Ti(0001), in which the moving element changes", "Diffusion of Cu along interfaces of Ru (hcp), in which the liner or cap changes"], "method": "Plane-wave PAW r²SCAN, at a cutoff of 450 eV, with no spin–orbit coupling, zero-point energy, tunnelling or entropy. The periodic cell has 148 sites and one defect, 10.8 Å from its images. Its size is fixed, as are the atoms at its second interface, 12.8 Å away through the Ru and 9.1 Å on the other side. The perfect crystal's cell has 96 sites, and meshes that are about as dense. A learned potential proposed the defect's forms and the hops between them, some of several atoms at once, from 4.5 Å into the Ru, where heights are negative, to 1.0 Å beyond the interface. The guest wasn't tried on the sites of the Ti or inside that, where it may lie lower. An optimiser of ours then relaxed on r²SCAN's forces the forms that might be lowest, and the forms and saddles of the lowest routes, aiming at 0.03 eV/Å, on 4 k-points and with a Gaussian smearing of 0.25 eV. Those runs had no spin. For some lesser hop it found only a path that stays under the route's top, and no saddle. Hops in which atoms pass from site to site in a ring round the cell were left out. Each relaxed hop was traced from end to end, in steps that move no atom by more than about 1 Å, so a short one may have no points but its ends and its top. No frequencies were calculated. Each energy is a single point on 25 k-points, with a search for lower electronic states, extrapolated from a smearing of 0.15 eV. There the program solves a few k-points and interpolates to the rest, and the search's trials take a coarser mesh. The other methods are such single points on r²SCAN's deciding structures, on 25 k-points, scaled to their own volume of Ru: PBEsol (360 eV, lengths × 0.9954) and RPBE (360 eV, lengths × 1.0116). Lengths, charges and moments are r²SCAN's. A route is a chain of hops that carries Cu on without end, at least partly along the named direction, and its migration barrier is its highest point over that defect's lowest form. A guest and its vacancy or extra atom travel together, within about half the cell's width, so routes on which they part are left out. Each activation energy counts from the lowest state in its own cell, so where the interface binds the mover it can have a higher one than the crystal and still carry more. An activation energy adds the cost of forming that defect from the lowest state of Cu in the same cell, with the host's atoms taken from or given to the perfect crystal.", "known_errors": "In random cases without a gap, a second search, twice as hard and on another potential, changed the easiest direction's value by 0.03 eV on average (2% of the mean value), and by over 0.1 eV in 4 of 32, and the other direction's by 0.02 eV on average (1% of the mean value), and by over 0.1 eV in 3 of 32. In tests, mostly of metals' grain boundaries, a new search in a cell of about twice the area changed the easiest direction's value by 0.15 eV on average (8% of the mean value), and by over 0.1 eV in 7 of 12, and the other direction's by 0.13 eV on average (6% of the mean value), and by over 0.1 eV in 3 of 11. One ordered boundary or interface at 0 K isn't a real one, which is more disordered and has many routes.", "lab_check": "This sort missed its lab check, of activation energies along wires' interfaces. Differences between liners or caps were off by 0.39 eV, or 128% of their measured size. Real liners and caps are often amorphous, and ours are crystals.", "clean_interface": {"method": "r²SCAN", "surface_cells_of_wire_and_partner": [16, 13], "angle_between_their_shortest_lattice_vectors_deg": 13.9, "wire_strain_percent": 0, "partner_principal_strains_percent": [2.2, 2.2], "wire_thickness_A": 12.8, "partner_thickness_A": 9.0, "wire_atoms_in_a_full_layer": 16, "wire_atoms_added_at_the_interface": 0, "wires_outer_layers": [{"atoms": 16, "spacing_from_the_partners_first_layer_A": 2.14}], "pairs_across_the_interface": {"Ru-Ti": {"shortest_A": 2.32, "within_3.67_A": {"pairs_per_nm2": 53.3, "mean_A": 2.91}}}, "work_of_separation_J_m2": 5.01, "work_of_parting_one_layer_within_the_wire_J_m2": 4.37, "found_by": "learned potentials' searches over translations and the number of the wire's atoms, with the lowest forms relaxed in r²SCAN. The orientation and termination were chosen, and the interface was kept sharp."}, "doubts": ["Some of these results are doubtful; see the notes after them."], "in_the_perfect_crystal": [{"defect": "Cu on a site", "searched": {"PET-MAD": {"starts": 5, "forms": 1}, "r²SCAN": {"forms": 1}}, "forms": [{"form": "A", "Cu": {"neighbours_A": {"Ru": [2.65, 2.65, 2.65, 2.65, 2.65, 2.65, 2.71, 2.71, 2.71, 2.71, 2.71, 2.71]}, "next_atom_beyond_those_A": 3.78, "Voronoi_volume_A3": 13.6, "from_the_nearest_Ru_site_A": 0.0, "Bader_charge_e": 0.07}, "over_the_lowest_form_eV": {"r²SCAN": 0.0}}], "lowest_form_over_the_lowest_state_of_Cu_here_eV": {"r²SCAN": 0.0, "PBEsol": 0.0, "RPBE": 0.0}}, {"defect": "Cu in place of Ru, with one Ru vacancy", "searched": {"PET-MAD": {"starts": 40, "forms": 9, "paths": 29}, "r²SCAN": {"forms": 6, "paths": 2, "further_tops_looked_at": 2}}, "forms": [{"form": "A", "Cu": {"neighbours_A": {"Ru": [2.62, 2.62, 2.65, 2.67, 2.67, 2.67, 2.67, 2.7, 2.7, 2.72, 2.72]}, "next_atom_beyond_those_A": 3.76, "Voronoi_volume_A3": 14.6, "from_the_nearest_Ru_site_A": 0.03, "Bader_charge_e": 0.06}, "emptiest_Ru_site_before_it_was_emptied": {"neighbours_A": {"Ru": [2.64, 2.64, 2.64, 2.64, 2.64, 2.64, 2.7, 2.7, 2.7, 2.7, 2.7, 2.7]}, "next_atom_beyond_those_A": 3.78, "Voronoi_volume_A3": 13.5}, "nearest_atom_to_that_site_now_A": 2.61, "Cu_to_that_A": 2.62, "over_the_lowest_form_eV": {"r²SCAN": 0.0}}, {"form": "B", "Cu": {"neighbours_A": {"Ru": [2.64, 2.64, 2.64, 2.64, 2.65, 2.65, 2.69, 2.7, 2.71, 2.72, 2.76]}, "next_atom_beyond_those_A": 3.75, "Voronoi_volume_A3": 14.6, "from_the_nearest_Ru_site_A": 0.02, "Bader_charge_e": 0.05}, "emptiest_Ru_site_before_it_was_emptied": {"neighbours_A": {"Ru": [2.64, 2.64, 2.64, 2.64, 2.64, 2.64, 2.7, 2.7, 2.7, 2.7, 2.7, 2.7]}, "next_atom_beyond_those_A": 3.78, "Voronoi_volume_A3": 13.5}, "nearest_atom_to_that_site_now_A": 2.61, "Cu_to_that_A": 2.69, "over_the_lowest_form_eV": {"r²SCAN": 0.03}}], "lowest_form_over_the_lowest_state_of_Cu_here_eV": {"r²SCAN": 2.62, "PBEsol": 2.83, "RPBE": 2.45}, "main_hops": [{"hop": 1, "between_forms": ["A", "A"], "atoms_that_move_A": [["Cu", 2.59]], "Cu_at_the_top": {"neighbours_A": {"Ru": [2.42, 2.42, 2.42, 2.42]}, "next_atom_beyond_those_A": 2.97, "Voronoi_volume_A3": 17.1, "Bader_charge_e": 0.15}, "top_over_its_two_ends_eV": {"r²SCAN": [1.29, 1.29]}, "top_over_the_lowest_form_eV": {"r²SCAN": 1.29}}, {"hop": 2, "between_forms": ["A", "B"], "atoms_that_move_A": [["Ru", 2.6]], "Ru_at_the_top": {"neighbours_A": {"Ru": [2.42, 2.45, 2.46], "Cu": [2.48]}, "next_atom_beyond_those_A": 2.92, "Voronoi_volume_A3": 17.2, "Bader_charge_e": 0.05}, "top_over_its_two_ends_eV": {"r²SCAN": [2.12, 2.09]}, "top_over_the_lowest_form_eV": {"r²SCAN": 2.12}}], "lowest_route_in_any_direction": {"hops_in_a_repeat": 6, "repeat_A": 4.26, "highest_hop": 2, "migration_barrier_eV": {"r²SCAN": 2.12, "PBEsol": 2.18, "RPBE": 1.98}}}, {"defect": "Cu as an interstitial, or on a site beside an interstitial Ru atom", "not_calculated": "The learned potential put this defect's forms, and any routes that it found, over 1 eV above another's."}], "at_the_interface": [{"defect": "Cu on a site", "searched": {"PET-MAD": {"starts": 28, "forms": 12}, "r²SCAN": {"forms": 3}}, "forms": [{"form": "A", "Cu": {"height_A": -1.3, "neighbours_A": {"Ti": [2.39], "Ru": [2.51, 2.54, 2.56, 2.65, 2.67, 2.68, 2.68, 2.7, 2.72]}, "next_atom_beyond_those_A": 3.63, "Voronoi_volume_A3": 13.5, "from_the_nearest_Ru_site_A": 0.2}, "over_the_lowest_form_eV": {"r²SCAN": 0.0}}, {"form": "B", "Cu": {"height_A": -1.09, "neighbours_A": {"Ru": [2.63, 2.63, 2.66, 2.66, 2.66, 2.67, 2.69, 2.72, 2.79], "Ti": [2.69, 2.7, 2.92]}, "next_atom_beyond_those_A": 3.75, "Voronoi_volume_A3": 13.9, "from_the_nearest_Ru_site_A": 0.07}, "over_the_lowest_form_eV": {"r²SCAN": 0.02}}], "lowest_form_over_the_lowest_state_of_Cu_here_eV": {"r²SCAN": 0.0, "PBEsol": 0.0, "RPBE": 0.0}}, {"defect": "Cu in place of Ru, with one Ru vacancy", "not_calculated": "The learned potential put this defect's forms, and any routes that it found, over 1 eV above another's."}, {"defect": "Cu as an interstitial, or on a site beside an interstitial Ru atom", "searched": {"PET-MAD": {"starts": 175, "forms": 52, "paths": 177}, "r²SCAN": {"forms": 26, "paths": 7, "further_tops_looked_at": 20}}, "forms": [{"form": "A", "Cu": {"height_A": -1.24, "neighbours_A": {"Ru": [2.55, 2.56, 2.58, 2.59, 2.65, 2.67, 2.69, 2.71, 2.72, 2.73], "Ti": [2.58]}, "next_atom_beyond_those_A": 3.67, "Voronoi_volume_A3": 13.5, "from_the_nearest_Ru_site_A": 0.2}, "Ru_atom_farthest_off_a_site": {"height_A": 1.03, "neighbours_A": {"Ti": [2.17, 2.34, 2.45, 2.71, 2.78], "Cu": [2.55], "Ru": [2.75]}, "next_atom_beyond_those_A": 2.91, "Voronoi_volume_A3": 13.9, "from_the_nearest_Ru_site_A": 2.38}, "Cu_to_that_A": 2.55, "host_atoms_well_off_their_sites": 1, "over_the_lowest_form_eV": {"r²SCAN": 0.0}}, {"form": "B", "Cu": {"height_A": -1.16, "neighbours_A": {"Ru": [2.57, 2.61, 2.64, 2.64, 2.65, 2.68, 2.71, 2.73, 2.75, 2.79], "Ti": [2.61, 3.0]}, "next_atom_beyond_those_A": 3.52, "Voronoi_volume_A3": 13.8, "from_the_nearest_Ru_site_A": 0.18}, "Ru_atom_farthest_off_a_site": {"height_A": 1.09, "neighbours_A": {"Ti": [2.24, 2.35, 2.43, 2.61, 2.75], "Cu": [2.64], "Ru": [2.67]}, "next_atom_beyond_those_A": 3.04, "Voronoi_volume_A3": 13.8, "from_the_nearest_Ru_site_A": 2.47}, "Cu_to_that_A": 2.64, "host_atoms_well_off_their_sites": 2, "over_the_lowest_form_eV": {"r²SCAN": 0.04}}, {"form": "C", "Cu": {"height_A": -1.21, "neighbours_A": {"Ru": [2.56, 2.59, 2.6, 2.62, 2.68, 2.69, 2.69, 2.7, 2.71, 2.75], "Ti": [2.56]}, "next_atom_beyond_those_A": 3.39, "Voronoi_volume_A3": 13.7, "from_the_nearest_Ru_site_A": 0.15, "moment_muB": 0.01}, "Ru_atom_farthest_off_a_site": {"height_A": 1.03, "neighbours_A": {"Ti": [2.19, 2.35, 2.47, 2.68, 2.81], "Cu": [2.59], "Ru": [2.64]}, "next_atom_beyond_those_A": 2.93, "Voronoi_volume_A3": 13.7, "from_the_nearest_Ru_site_A": 2.45}, "Cu_to_that_A": 2.59, "host_atoms_well_off_their_sites": 2, "over_the_lowest_form_eV": {"r²SCAN": 0.05}}, {"form": "D", "Cu": {"height_A": 1.16, "neighbours_A": {"Ti": [2.29, 2.34, 2.38]}, "next_atom_beyond_those_A": 2.64, "Voronoi_volume_A3": 13.4, "from_the_nearest_Ru_site_A": 2.63}, "over_the_lowest_form_eV": {"r²SCAN": 0.44}}, {"form": "E", "Cu": {"height_A": 1.22, "neighbours_A": {"Ti": [2.32, 2.33, 2.33]}, "next_atom_beyond_those_A": 2.71, "Voronoi_volume_A3": 13.7, "from_the_nearest_Ru_site_A": 2.7}, "over_the_lowest_form_eV": {"r²SCAN": 0.59}}], "lowest_form_over_the_lowest_state_of_Cu_here_eV": {"r²SCAN": 0.28, "PBEsol": 0.16, "RPBE": 0.35}, "main_hops": [{"hop": 1, "between_forms": ["D", "E"], "atoms_that_move_A": [["Cu", 2.94], ["Ti", 1.04]], "Cu_at_the_top": {"height_A": 1.75, "neighbours_A": {"Ti": [2.26, 2.31, 2.39]}, "next_atom_beyond_those_A": 2.68, "Voronoi_volume_A3": 14.3, "moment_muB": 0.0}, "top_over_its_two_ends_eV": {"r²SCAN": [0.83, 0.68]}, "top_over_the_lowest_form_eV": {"r²SCAN": 1.27}}], "lowest_route_along_[2-1-10]": {"hops_in_a_repeat": 4, "repeat_A": {"[2-1-10]": 10.82, "[01-10]": 0.0}, "highest_hop": 1, "migration_barrier_eV": {"r²SCAN": 1.27, "PBEsol": 1.16, "RPBE": 1.15}}, "lowest_route_along_[01-10]": {"hops_in_a_repeat": 4, "repeat_A": {"[2-1-10]": 5.41, "[01-10]": 9.37}, "highest_hop": 1, "migration_barrier_eV": {"r²SCAN": 1.27, "PBEsol": 1.16, "RPBE": 1.15}}}], "result": {"in the perfect crystal": {"carried_in_r²SCAN_by": "Cu in place of Ru, with one Ru vacancy", "activation_energy_eV": {"r²SCAN": 4.74, "PBEsol": 5.02, "RPBE": 4.43}}, "along [2-1-10]": {"carried_in_r²SCAN_by": "Cu as an interstitial, or on a site beside an interstitial Ru atom", "activation_energy_eV": {"r²SCAN": 1.55, "PBEsol": 1.32, "RPBE": 1.5}}, "along [01-10]": {"carried_in_r²SCAN_by": "Cu as an interstitial, or on a site beside an interstitial Ru atom", "activation_energy_eV": {"r²SCAN": 1.55, "PBEsol": 1.32, "RPBE": 1.5}}, "easiest_top_over_the_lowest_state_in_the_perfect_crystal_eV": {"r²SCAN": 0.95, "PBEsol": 0.72, "RPBE": 0.95}, "easiest_direction_less_the_perfect_crystal_eV": {"r²SCAN": -3.19, "PBEsol": -3.69, "RPBE": -2.93}, "with_the_segregation_energy_counted": {"about": "That difference plus the segregation energy is the change in the activation energy of the flux of Cu, while it's dilute and in equilibrium with the perfect crystal. A strongly bound one soon fills its sites, and then gains less.", "easiest_direction_less_the_perfect_crystal_eV": {"r²SCAN": -3.8, "PBEsol": -4.3, "RPBE": -3.48}, "agreement": "The methods agree on the sign. In r²SCAN, PBEsol and RPBE that flux has a lower activation energy along the interface. They span 0.82 eV, or 19% of the largest."}, "log10_rates": {"about": "The common logarithm of (kT/h) exp(−E/kT), per second, with that activation energy as E. The prefactor is assumed, and entropies and correlation are left out, so it may be off by a few powers of ten.", "at_100_C": {"easiest direction": {"r²SCAN": -8.0, "PBEsol": -4.9, "RPBE": -7.4, "spread": 3.1}, "perfect crystal": {"r²SCAN": -51.1, "PBEsol": -54.9, "RPBE": -46.9, "spread": 8.0}}, "at_400_C": {"easiest direction": {"r²SCAN": 1.5, "PBEsol": 3.3, "RPBE": 1.9, "spread": 1.8}, "perfect crystal": {"r²SCAN": -22.3, "PBEsol": -24.4, "RPBE": -20.0, "spread": 4.4}}}}, "structures": {"of": "Cu as an interstitial, or on a site beside an interstitial Ru atom, at the interface, relaxed in r²SCAN", "cell_A": [[10.8168, 0.0, 0.0], [-5.4084, 9.3676, 0.0], [-5.4084, 3.1225, 21.8611]], "interface_at_z_A": 10.93, "symbols": "Ti Ti Ti Ti Ti Ti Ti Ti Ti Ti Ti Ti Ti Ru Ru Ru Ru Ru Ru Ru Ru Ru Ru Ru Ru Ru Ru Ru Ru Ti Ti Ti Ti Ti Ti Ti Ti Ti Ti Ti Ti Ti Ti Ti Ti Ti Ti Ti Ti Ti Ti Ti Ti Ti Ti Ti Ti Ti Ti Ti Ti Ti Ti Ti Ti Ti Ti Ti Ru Ru Ru Ru Ru Ru Ru Ru Ru Ru Ru Ru Ru Ru Ru Ru Ru Ru Ru Ru Ru Ru Ru Ru Ru Ru Ru Ru Ru Ru Ru Ru Ru Ru Ru Ru Ru Ru Ru Ru Ru Ru Ru Ru Ru Ru Ru Ru Ru Ru Ru Ru Ru Ru Ru Ru Ru Ru Ru Ru Ru Ru Ru Ru Ru Ru Ru Ru Ru Ru Ru Ru Ru Ru Ru Ru Ru Ru Ru Ru Cu", "lowest_form_A": [[-3.65, 8.95, 18.88], [-1.75, 6.79, 18.91], [-0.78, 9.67, 18.9], [0.24, 4.63, 18.89], [1.18, 7.49, 18.9], [-8.73, 10.27, 18.9], [-2.79, 11.91, 18.89], [3.23, 5.36, 18.88], [-6.67, 8.09, 18.91], [-5.79, 10.89, 18.89], [5.49, 3.17, 18.91], [-4.58, 6.02, 18.83], [-2.5, 3.74, 18.88], [-0.58, 11.43, 21.0], [3.58, 4.4, 21.03], [2.24, 6.79, 21.01], [0.83, 9.14, 21.05], [-8.67, 11.54, 21.01], [-4.57, 4.48, 21.02], [-5.91, 6.78, 21.02], [-7.3, 9.21, 21.0], [-5.96, 11.58, 21.1], [-1.85, 4.52, 21.03], [-3.26, 6.79, 21.02], [-4.65, 9.13, 21.03], [-3.3, 11.41, 21.1], [0.93, 4.43, 21.1], [-0.46, 6.78, 21.0], [-1.91, 9.09, 21.01], [-3.42, 7.86, 12.06], [-0.91, 4.53, 12.01], [-0.41, 7.75, 11.94], [0.93, 2.54, 12.05], [1.7, 5.58, 12.02], [2.45, 8.38, 12.01], [-2.34, 10.22, 12.02], [3.82, 3.48, 12.03], [4.64, 6.18, 11.93], [-5.67, 9.22, 11.93], [0.43, 10.47, 12.01], [-4.15, 3.66, 12.02], [-2.04, 1.85, 11.99], [-3.8, 9.04, 14.45], [-1.67, 6.58, 14.22], [-0.88, 9.39, 14.3], [0.48, 4.46, 14.37], [1.21, 7.35, 14.3], [2.11, 10.23, 14.29], [2.56, 2.39, 14.39], [3.37, 5.24, 14.31], [-6.62, 8.05, 14.26], [-5.88, 11.01, 14.34], [5.36, 2.93, 14.33], [-4.55, 5.88, 14.21], [-2.47, 3.75, 14.29], [-3.32, 7.17, 16.5], [-1.29, 5.04, 16.57], [-0.46, 7.85, 16.6], [0.83, 2.81, 16.63], [1.68, 5.71, 16.61], [2.51, 8.59, 16.61], [-2.45, 10.1, 16.64], [3.79, 3.62, 16.61], [-6.23, 6.45, 16.56], [-5.48, 9.31, 16.6], [0.41, 10.74, 16.61], [-4.14, 4.28, 16.54], [-7.5, 11.52, 16.61], [3.52, 9.14, 1.34], [7.61, 2.14, 1.35], [6.25, 4.47, 1.3], [4.87, 6.8, 1.31], [-4.61, 9.15, 1.31], [-0.53, 2.12, 1.32], [-1.87, 4.49, 1.31], [-3.24, 6.83, 1.31], [-1.9, 9.17, 1.34], [2.18, 2.13, 1.32], [0.82, 4.47, 1.32], [-0.54, 6.83, 1.34], [0.82, 9.15, 1.36], [4.9, 2.13, 1.34], [3.54, 4.45, 1.31], [2.18, 6.79, 1.34], [4.88, 8.38, 3.43], [8.95, 1.36, 3.44], [7.59, 3.71, 3.44], [6.23, 6.04, 3.43], [-3.24, 8.39, 3.43], [0.83, 1.36, 3.43], [-0.53, 3.7, 3.43], [-1.88, 6.04, 3.42], [-0.54, 8.39, 3.46], [3.53, 1.37, 3.43], [2.18, 3.7, 3.43], [0.82, 6.04, 3.43], [2.18, 8.37, 3.45], [6.24, 1.36, 3.45], [4.89, 3.7, 3.42], [3.53, 6.03, 3.43], [3.53, 9.18, 5.59], [7.58, 2.15, 5.59], [6.23, 4.49, 5.56], [4.88, 6.84, 5.57], [-4.58, 9.19, 5.57], [-0.52, 2.15, 5.59], [-1.88, 4.48, 5.58], [-3.23, 6.84, 5.56], [-1.87, 9.18, 5.58], [2.18, 2.15, 5.59], [0.83, 4.49, 5.58], [-0.52, 6.83, 5.57], [0.82, 9.17, 5.58], [4.88, 2.15, 5.59], [3.53, 4.49, 5.58], [2.18, 6.83, 5.59], [-5.92, 8.44, 7.68], [-1.88, 1.39, 7.7], [-3.26, 3.71, 7.69], [-3.23, 8.41, 7.65], [0.82, 1.4, 7.7], [-0.53, 3.72, 7.69], [-1.88, 6.06, 7.65], [-0.53, 8.38, 7.72], [3.54, 1.36, 7.7], [2.18, 3.72, 7.69], [0.84, 6.07, 7.7], [2.19, 8.4, 7.7], [6.22, 1.36, 7.71], [4.88, 3.71, 7.69], [3.55, 6.08, 7.68], [3.54, 9.24, 9.84], [7.52, 2.14, 9.84], [6.17, 4.54, 9.84], [4.95, 6.94, 9.81], [-4.49, 9.26, 9.86], [-0.53, 2.22, 9.92], [-1.94, 4.48, 9.78], [-3.05, 5.72, 11.96], [-1.85, 9.15, 9.89], [2.21, 2.2, 9.83], [0.84, 4.47, 9.85], [-0.54, 6.73, 9.84], [0.84, 9.14, 9.84], [4.86, 2.17, 9.9], [3.51, 4.54, 9.83], [2.23, 6.86, 9.88], [-4.58, 6.06, 7.64], [-3.22, 6.87, 9.69]], "top_of_the_easiest_route_A": [[-3.65, 8.95, 18.88], [-1.75, 6.79, 18.91], [-0.78, 9.67, 18.9], [0.24, 4.63, 18.89], [1.18, 7.49, 18.9], [-8.73, 10.27, 18.9], [-2.79, 11.91, 18.89], [3.23, 5.36, 18.88], [-6.67, 8.09, 18.91], [-5.79, 10.89, 18.89], [5.49, 3.17, 18.91], [-4.58, 6.02, 18.83], [-2.5, 3.74, 18.88], [-0.58, 11.43, 21.0], [3.58, 4.4, 21.03], [2.24, 6.79, 21.01], [0.83, 9.14, 21.05], [-8.67, 11.54, 21.01], [-4.57, 4.48, 21.02], [-5.91, 6.78, 21.02], [-7.3, 9.21, 21.0], [-5.96, 11.58, 21.1], [-1.85, 4.52, 21.03], [-3.26, 6.79, 21.02], [-4.65, 9.13, 21.03], [-3.3, 11.41, 21.1], [0.93, 4.43, 21.1], [-0.46, 6.78, 21.0], [-1.91, 9.09, 21.01], [-3.41, 7.51, 12.02], [-1.4, 5.56, 12.02], [-0.31, 8.07, 12.0], [-0.21, 3.36, 11.72], [1.61, 5.67, 11.96], [2.49, 8.55, 12.02], [-2.29, 10.09, 11.87], [3.89, 3.57, 12.02], [4.5, 6.38, 11.98], [-5.4, 9.59, 11.94], [0.51, 10.82, 12.02], [-3.94, 4.33, 11.96], [-2.25, 1.93, 12.03], [-3.72, 9.08, 14.32], [-1.67, 6.9, 14.33], [-0.79, 9.69, 14.31], [0.46, 4.6, 14.3], [1.29, 7.4, 14.3], [2.08, 10.29, 14.36], [2.75, 2.52, 14.67], [3.39, 5.38, 14.32], [-6.53, 8.24, 14.24], [-5.84, 11.09, 14.36], [5.55, 3.22, 14.28], [-4.5, 6.04, 14.25], [-2.4, 3.88, 14.29], [-3.34, 7.28, 16.57], [-1.25, 5.12, 16.56], [-0.37, 7.97, 16.61], [0.77, 2.93, 16.63], [1.69, 5.72, 16.61], [2.54, 8.62, 16.6], [-2.48, 10.04, 16.65], [3.93, 3.74, 16.65], [-6.23, 6.54, 16.57], [-5.42, 9.37, 16.6], [0.39, 10.87, 16.62], [-4.07, 4.36, 16.57], [-7.48, 11.58, 16.6], [3.52, 9.12, 1.34], [7.6, 2.12, 1.34], [6.24, 4.45, 1.3], [4.87, 6.78, 1.3], [-4.61, 9.13, 1.3], [-0.53, 2.11, 1.32], [-1.88, 4.47, 1.31], [-3.24, 6.81, 1.3], [-1.9, 9.15, 1.34], [2.17, 2.11, 1.32], [0.82, 4.45, 1.32], [-0.55, 6.81, 1.33], [0.82, 9.14, 1.36], [4.9, 2.11, 1.34], [3.54, 4.43, 1.31], [2.17, 6.77, 1.34], [4.87, 8.34, 3.42], [8.93, 1.32, 3.43], [7.58, 3.68, 3.42], [6.22, 6.01, 3.43], [-3.25, 8.35, 3.42], [0.81, 1.32, 3.43], [-0.54, 3.67, 3.42], [-1.9, 6.01, 3.42], [-0.55, 8.35, 3.45], [3.52, 1.33, 3.43], [2.17, 3.67, 3.43], [0.81, 6.0, 3.43], [2.17, 8.34, 3.44], [6.23, 1.33, 3.45], [4.87, 3.67, 3.42], [3.52, 6.0, 3.42], [3.51, 9.13, 5.57], [7.56, 2.1, 5.57], [6.21, 4.43, 5.56], [4.86, 6.79, 5.56], [-4.6, 9.13, 5.57], [-0.54, 2.1, 5.58], [-1.89, 4.44, 5.57], [-3.24, 6.78, 5.56], [-1.89, 9.13, 5.59], [2.16, 2.1, 5.57], [0.81, 4.44, 5.58], [-0.54, 6.78, 5.57], [0.81, 9.13, 5.57], [4.85, 2.09, 5.58], [3.5, 4.44, 5.58], [2.16, 6.79, 5.58], [-5.96, 8.37, 7.65], [-1.93, 1.32, 7.68], [-3.27, 3.66, 7.67], [-4.6, 6.0, 7.65], [-3.25, 8.32, 7.66], [0.83, 1.31, 7.69], [-0.56, 3.66, 7.68], [-1.89, 5.99, 7.68], [-0.53, 8.34, 7.7], [3.48, 1.31, 7.72], [2.17, 3.65, 7.7], [0.82, 6.01, 7.68], [2.17, 8.36, 7.7], [6.19, 1.32, 7.7], [4.83, 3.65, 7.67], [3.51, 6.02, 7.68], [3.53, 9.17, 9.88], [7.49, 2.12, 9.83], [6.1, 4.46, 9.78], [4.92, 6.84, 9.74], [-4.55, 9.1, 9.81], [-0.58, 2.03, 9.75], [-1.93, 4.39, 9.84], [-3.24, 6.66, 9.82], [-1.88, 9.02, 9.83], [2.08, 2.14, 9.95], [0.82, 4.46, 9.79], [-0.53, 6.75, 9.83], [0.81, 9.13, 9.84], [4.79, 2.09, 9.86], [3.46, 4.49, 9.85], [2.19, 6.82, 9.89], [1.59, 2.37, 12.68]]}, "notes_on_the_results": {"doubts": ["For Cu as an interstitial, or on a site beside an interstitial Ru atom, at the interface: the host can rebuild around it into a structure that is 2.02 eV lower in r²SCAN, at the relaxations' settings. That was set aside, so its forms here are only metastable, and a route through rebuilt ones might have a lower top."]}, "run_times": ["search for forms and paths on the learned potential PET-MAD, 24 runs (95 to 149 atoms): 2 to 3,589 s each on 8 vCPUs (AMD EPYC, AMD EPYC 9755, Intel Xeon).", "search for forms and paths on the learned potential PET-MAD, 3 runs (147 to 149 atoms): 104 to 6,344 s each on 16 vCPUs (AMD EPYC, AMD EPYC 9755).", "force constants on the learned potential PET-MAD, from which DFT's optimiser starts, 18 runs (148 to 149 atoms): 45 to 292 s each on 8 vCPUs (AMD EPYC, Intel Xeon).", "r²SCAN relaxations of forms, paths and saddles in the DFT code, 21 runs (148 to 149 atoms): 18 to 210 s each on one H100.", "r²SCAN single point, with a search for lower electronic states, in the DFT code, 8 runs (148 to 149 atoms): 76 to 113 s each on one H100.", "PBEsol stresses of the perfect crystal, for its lattice, in the DFT code (2 atoms): 13 s on 16 vCPUs (AMD EPYC).", "PBEsol single point, with a search for lower electronic states, in the DFT code, 5 runs (148 to 149 atoms): 31 to 48 s each on one H100.", "RPBE stresses of the perfect crystal, for its lattice, in the DFT code (2 atoms): 13 s on 16 vCPUs (AMD EPYC).", "RPBE single point, with a search for lower electronic states, in the DFT code, 5 runs (148 to 149 atoms): 33 to 45 s each on one H100.", "r²SCAN single point, with a search for lower electronic states, in the DFT code (148 atoms): 96 s on one H200.", "PBEsol single point, with a search for lower electronic states, in the DFT code (148 atoms): 48 s on one H200.", "RPBE single point, with a search for lower electronic states, in the DFT code (148 atoms): 52 s on one H200.", "r²SCAN relaxations of forms, paths and saddles in the DFT code, 6 runs (95 to 96 atoms): 133 to 726 s each on 8 vCPUs (AMD EPYC).", "r²SCAN single point, with a search for lower electronic states, in the DFT code, 6 runs (95 to 96 atoms): 554 to 676 s each on 8 vCPUs (AMD EPYC).", "PBEsol single point, with a search for lower electronic states, in the DFT code, 5 runs (95 to 96 atoms): 238 to 297 s each on 8 vCPUs (AMD EPYC).", "RPBE single point, with a search for lower electronic states, in the DFT code, 5 runs (95 to 96 atoms): 251 to 352 s each on 8 vCPUs (AMD EPYC)."]}